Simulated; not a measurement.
{"material": "P6₃/mmc La(0001) on P6₃/mmc WS₂(0001)", "family": "metals on semiconductors and insulators", "design": {"substrate": "WS2", "film": "La", "fit": 1}, "method": "One abrupt interface between two stoichiometric slabs in vacuum, at 0 K, with the film strained to the substrate. Indices are on the axes of each space group's standard setting. Each crystal was relaxed beforehand in r²SCAN+rVV10 in VASP. The learned potential PET-MAD ranked its faces and endings, and with D3 chose the arrangement, and but for magnetic metals and some other magnets set the film's thinning and inner displacements and each slab's far face, which DFT holds as they are. r²SCAN+rVV10 in our DFT code (PAW, 480 eV, dipole correction) relaxed up to 6 Å on each side of the interface, and the same atoms of each slab alone, for up to three pairs of endings. The values are those of the pair with the highest work of separation less the cost of its two cuts, which is the potential's less what the bare slabs gain in DFT. Band edges are those of the unstrained bulk crystals in HSE06, plus any spin–orbit shift from r²SCAN in VASP, lined up by the atoms' potentials in each slab's middle, and followed to the interface along any field there.", "check_against_measurements": {"summary": "The barriers were compared with published measurements on 249 pairs, whatever face was measured and with a pair's two barriers related by its measured gap, and were 0.45 eV off for electrons and 0.53 for holes (root mean square), with the largest misses on wide gaps. Their differences between two substrates under one metal beat predicting none, though for electrons only narrowly without the gaps of over 5 eV, but those between two metals on one substrate didn't: they were 0.44 eV off against 0.38, though 70% of those measured at 0.2 eV or more had the right sign. The works were compared with those of 62 pairs, mostly from liquid drops on ceramics or glass and then raised by 28% (the median by which the solid metals' calculated surface energies exceed their liquids' measured surface tensions), and were 0.76 J/m² too high on average, most of all on nitrides, SiC and diamond, and their differences were worse than predicting none (1.04 against 0.54 J/m²). The dipole is unchecked. Where two metals' barriers were calculated to differ by 0.65 eV or more, the measured difference was typically a third of that, so a ranking of metals is the calculation's, and may not hold in real contacts. The 25 electron barriers that were calculated at 0.6 eV or less, with 1.5 eV or more for holes, were 0.5 eV too low on average. About a fifth of the library was added after this comparison: most of its magnets, ordered alloys and semimetals, every crystal of over 24 atoms, and those with Pr, Nd or a noble gas. Eleven electron barriers with those metals, seven of them Cr's, were then 0.77 eV off, or 0.43 without Cr on BN, which was 2.2 eV too low. Three more were stopped unfinished.", "properties": {"electron barrier": {"bar": "missed, with an error in a change of substrate of 0.63 eV, against a bar of 0.40 and 1.31 for predicting no change", "least_change_taken_as_resolved": "0.65 eV"}, "hole barrier": {"bar": "missed, with an error in a change of substrate of 0.80 eV, against a bar of 0.40 and 1.71 for predicting no change", "least_change_taken_as_resolved": "0.8 eV"}}, "failed": {"a barrier's change between two metals on one substrate": "an error of 0.44 eV, against a bar of 0.40 and 0.38 for predicting no change", "work of separation": "an error in a change of 1.04 J/m², against a bar of 0.45 and 0.54 for predicting no change"}}, "known_limit": "Against measurements of liquid metals on crystals with a gap, this method's works of separation did worse than predicting no change. They are those of ideal, clean faces, and can be many times the measured ones, above all on diamond, SiC and nitrides.", "warnings": ["Nothing tests how far the two crystals would react in time, or whether this interface could be grown. Other faces, endings or oxygen contents can give very different values."], "caution": "Some of these results are doubtful; see the notes after them.", "substrate": {"formula": "WS2", "space_group": "P6_3/mmc", "lattice_lengths_A": [3.167, 3.167, 12.419], "face": "(0001)", "cells_in_the_ending": 1, "outer_planes_before_relaxing": "S, W at 1.6 Å", "on_the_relaxed_bare_face": "each element's outermost atom lies at a depth of 0.0 Å for S and 1.6 Å for W", "hse06_gap_eV": 1.5, "r2scan_rvv10_gap_without_spin_orbit_coupling_eV": 1.11, "spin_orbit_coupling_included": true, "bare_ionisation_energy_eV": 5.46, "bare_electron_affinity_eV": 3.95}, "film": {"formula": "La", "space_group": "P6_3/mmc", "lattice_lengths_A": [3.75, 3.75, 11.956], "face": "(0001)", "cells_in_the_ending": 1, "outer_planes_before_relaxing": "La, La at 3.0 Å", "note": "The lattice lengths are the unstrained crystal's, and the bare levels the strained film's.", "bare_work_function_eV": 3.38}, "fit": "3 cells of La(0001) on 4 of WS₂(0001), with [01-10] along [11-20], in 34.8 Å² and 60 atoms; the film is strained by −2.5% and −2.5% in the plane and +3.5% along its normal", "values": {"electron_barrier_eV": 0.49, "hole_barrier_eV": 1.01, "work_of_separation_J_per_m2": 1.2, "shortest_distance_across_A": 2.96, "interface_dipole_eV": -1.07}, "standard_errors": {}, "definitions": {"electron_barrier_eV": "The substrate's conduction edge less the Fermi level.", "hole_barrier_eV": "The Fermi level less the substrate's valence edge.", "work_of_separation_J_per_m2": "The energy to part the interface into two relaxed slabs, with the film still strained.", "shortest_distance_across_A": "The shortest distance between an atom of the substrate and one of the film.", "interface_dipole_eV": "How far joining raises the film's levels against the substrate's, from where a common vacuum level puts them."}, "search": ["the learned potential PET-MAD, with D3's dispersion, relaxed 32 placings, and has a work of separation of 1.57 J/m² for this one", "WS₂ ends, before relaxing and in one cell of its face, in S, W at 1.6 Å", "La ends, before relaxing and in one cell of its face, in La, La at 3.0 Å"], "other_endings": [], "bonding": "shortest distance across 2.96 Å (La–S, the film's atom first); contacts within 1.17 times their covalent radii and 0.7 Å of both atoms' shortest: La–S 20.1 per nm² at 2.96–3.25 Å", "structure": {"cell_A": [[6.335, 0.0, 0.0], [-3.167, 5.486, 0.0], [0.0, 0.0, 46.08]], "symbols": "S W S S W S S W S S W S S W S S W S S W S S W S S W S S W S S W S S W S S W S S W S S W S S W S La La La La La La La La La La La La", "substrate_atoms": 48, "positions_from_the_learned_potential_A": [[1.58, 0.91, 6.52], [-0.0, 1.83, 8.08], [1.58, 0.91, 9.64], [-0.0, 1.83, 12.69], [1.58, 0.91, 14.26], [-0.0, 1.83, 15.82], [1.58, 0.91, 18.9], [-0.0, 1.83, 20.47], [1.58, 0.91, 22.03], [0.01, 1.82, 25.06], [1.59, 0.91, 26.64], [-0.02, 1.84, 28.21], [0.0, 3.66, 6.52], [-1.58, 4.57, 8.08], [0.0, 3.66, 9.64], [-1.58, 4.57, 12.69], [-0.0, 3.66, 14.26], [-1.58, 4.57, 15.82], [-0.0, 3.66, 18.9], [-1.58, 4.57, 20.47], [-0.0, 3.66, 22.03], [-1.58, 4.58, 25.06], [0.01, 3.66, 26.61], [-1.59, 4.54, 28.21], [4.75, 0.91, 6.52], [3.17, 1.83, 8.08], [4.75, 0.91, 9.64], [3.17, 1.83, 12.69], [4.75, 0.91, 14.26], [3.17, 1.83, 15.82], [4.75, 0.91, 18.9], [3.17, 1.83, 20.47], [4.75, 0.91, 22.03], [3.16, 1.82, 25.06], [4.75, 0.91, 26.61], [3.19, 1.85, 28.21], [3.17, 3.66, 6.52], [1.58, 4.57, 8.08], [3.17, 3.66, 9.64], [1.58, 4.57, 12.69], [3.17, 3.66, 14.26], [1.58, 4.57, 15.82], [3.17, 3.66, 18.9], [1.58, 4.57, 20.47], [3.17, 3.66, 22.03], [1.59, 4.57, 25.04], [3.16, 3.66, 26.61], [1.58, 4.57, 28.18], [1.69, 3.76, 39.56], [5.92, 0.1, 36.68], [2.98, 0.16, 33.35], [1.68, 4.51, 31.15], [1.69, 0.1, 39.56], [2.75, 1.93, 36.68], [-0.14, 1.98, 33.8], [1.54, 0.93, 30.58], [4.86, 1.93, 39.56], [-0.42, 3.76, 36.68], [3.07, 3.81, 33.73], [-1.55, 2.73, 30.79]], "relaxed_positions_A": [[1.58, 0.91, 6.52], [-0.0, 1.83, 8.08], [1.58, 0.91, 9.64], [0.0, 1.83, 12.69], [1.58, 0.91, 14.26], [0.0, 1.83, 15.82], [1.58, 0.91, 18.9], [0.0, 1.83, 20.47], [1.58, 0.91, 22.03], [0.01, 1.83, 25.15], [1.58, 0.92, 26.74], [-0.04, 1.86, 28.32], [0.0, 3.66, 6.52], [-1.58, 4.57, 8.08], [0.0, 3.66, 9.64], [-1.58, 4.57, 12.69], [0.0, 3.66, 14.26], [-1.58, 4.57, 15.82], [0.0, 3.66, 18.9], [-1.58, 4.57, 20.47], [0.0, 3.66, 22.03], [-1.58, 4.6, 25.15], [0.02, 3.67, 26.69], [-1.59, 4.54, 28.31], [4.75, 0.91, 6.52], [3.17, 1.83, 8.08], [4.75, 0.91, 9.64], [3.17, 1.83, 12.69], [4.75, 0.91, 14.26], [3.17, 1.83, 15.82], [4.75, 0.91, 18.9], [3.17, 1.83, 20.47], [4.75, 0.91, 22.03], [3.15, 1.82, 25.15], [4.75, 0.9, 26.69], [3.2, 1.86, 28.32], [3.17, 3.66, 6.52], [1.58, 4.57, 8.08], [3.17, 3.66, 9.64], [1.58, 4.57, 12.69], [3.17, 3.66, 14.26], [1.58, 4.57, 15.82], [3.17, 3.66, 18.9], [1.58, 4.57, 20.47], [3.17, 3.66, 22.03], [1.58, 4.58, 25.11], [3.15, 3.67, 26.69], [1.59, 4.57, 28.29], [1.14, 4.0, 39.89], [5.37, 0.34, 37.01], [3.04, 0.26, 33.84], [1.6, 4.6, 31.27], [1.14, 0.34, 39.89], [2.2, 2.17, 37.01], [-0.05, 2.05, 33.95], [1.52, 0.94, 30.66], [4.31, 2.17, 39.89], [-0.97, 4.0, 37.01], [3.12, 3.81, 34.12], [-1.76, 2.84, 30.91]], "largest_force_eV_per_A": 0.067}, "notes_on_the_results": {"warnings": ["The joined cell has rearranged, moving an atom of La in La by 1.5 Å, and another search could end elsewhere."]}, "run_times": ["structure search with the learned potential PET-MAD and D3 (60 atoms): 112 s on 16 vCPUs (AMD EPYC).", "r²SCAN+rVV10 potentials and edges of a bulk crystal in our DFT code (6 atoms): 7 s on 16 vCPUs (AMD EPYC).", "HSE06 band edges of a bulk crystal in our DFT code (6 atoms): 10 s on 16 vCPUs (AMD EPYC).", "r²SCAN+rVV10 relaxation of a slab in our DFT code, 2 runs (12 to 60 atoms): 114 to 3,382 s each on 16 vCPUs (AMD EPYC, Intel Xeon).", "r²SCAN+rVV10 single point of a slab in our DFT code, 2 runs (12 to 60 atoms): 45 to 456 s each on 16 vCPUs (AMD EPYC).", "r²SCAN+rVV10 relaxation of a slab in our DFT code (48 atoms): 22 s on 16 vCPUs (AMD EPYC).", "r²SCAN+rVV10 single point of a slab in our DFT code (48 atoms): 88 s on 16 vCPUs (Intel Xeon)."]}